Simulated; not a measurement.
{"material": "P4mm PbTiO₃(100) on F-43m ZnSe(110)", "family": "junctions of semiconductors and insulators", "design": {"substrate": "ZnSe", "film": "PbTiO3", "fit": 1}, "method": "One abrupt interface between two stoichiometric slabs in vacuum, at 0 K, with the film strained to the substrate. Indices are on the axes of each space group's standard setting. Each crystal was relaxed beforehand in r²SCAN+rVV10 in VASP. The learned potential PET-MAD ranked its faces and endings, and with D3 chose the arrangement, and but for magnetic metals and some other magnets set the film's thinning and inner displacements and each slab's far face, which DFT holds as they are. r²SCAN+rVV10 in our DFT code (PAW, 480 eV, dipole correction) relaxed up to 6 Å on each side of the interface, and the same atoms of each slab alone, for up to three pairs of endings. The values are those of the pair with the highest work of separation less the cost of its two cuts, which is the potential's less what the bare slabs gain in DFT. Band edges are those of the unstrained bulk crystals in HSE06, plus any spin–orbit shift from r²SCAN in VASP, lined up by the atoms' potentials in each slab's middle, and followed to the interface along any field there.", "check_against_measurements": {"summary": "The valence offsets were compared with published measurements on 103 pairs, whatever face was measured, and the conduction offsets on 40, many of them derived from measured gaps. They were 0.91 and 0.93 eV off (root mean square). Half of the valence offsets were within 0.38 eV, but 19 missed by over 1 eV, and the worst by 3.9 eV. Sorted afterwards, those with a face that is said to be made neutral by a partly filled plane, or with a warning of a field, did no better than predicting no change, and those with a gap of over 6 eV were about 1.2 eV off. The work and the dipole are unchecked. About a fifth of the library was added after this comparison: most of its magnets, ordered alloys and semimetals, every crystal of over 24 atoms, and those with Pr, Nd or a noble gas.", "properties": {"valence offset": {"bar": "missed, with a mean error in a change of 0.92 eV, against a bar of 0.35 and 1.76 for predicting no change", "least_change_taken_as_resolved": "0.95 eV"}, "conduction offset": {"bar": "missed, with a mean error in a change of 0.70 eV, against a bar of 0.35 and 1.42 for predicting no change", "least_change_taken_as_resolved": "0.95 eV"}}}, "known_limit": "Our DFT code often warns that a k-mesh, which is shifted off Γ, lacks the crystal's symmetry. For 107 bulk crystals with that warning, the HSE06 gaps were within 0.1 eV of VASP's. Its effect on the slabs is untested.", "warnings": ["Nothing tests how far the two crystals would react in time, or whether this interface could be grown. Other faces, endings or oxygen contents can give very different values."], "substrate": {"formula": "ZnSe", "space_group": "F-43m", "lattice_lengths_A": [5.645, 5.645, 5.645], "face": "(110)", "cells_in_the_ending": 1, "outer_planes_before_relaxing": "ZnSe, ZnSe at 2.0 Å", "on_the_relaxed_bare_face": "each element's outermost atom lies at a depth of 0.0 Å for Se and 0.6 Å for Zn", "hse06_gap_eV": 2.34, "r2scan_rvv10_gap_without_spin_orbit_coupling_eV": 1.87, "spin_orbit_coupling_included": true, "bare_ionisation_energy_eV": 6.18, "bare_electron_affinity_eV": 3.84}, "film": {"formula": "PbTiO3", "space_group": "P4mm", "lattice_lengths_A": [3.895, 3.895, 4.133], "face": "(100)", "cells_in_the_ending": 1, "outer_planes_before_relaxing": "TiO₂, PbO at 1.9 Å", "on_the_relaxed_bare_face": "each element's outermost atom lies at a depth of 0.0 Å for O, 0.3 Å for Ti and 2.0 Å for Pb", "note": "The lattice lengths are the unstrained crystal's, and the bare levels the strained film's.", "hse06_gap_eV": 2.86, "r2scan_rvv10_gap_without_spin_orbit_coupling_eV": 2.0, "spin_orbit_coupling_included": true, "bare_ionisation_energy_eV": 6.31, "bare_electron_affinity_eV": 3.45}, "fit": "3 cells of PbTiO₃(100) on 2 of ZnSe(110), with [001] along [1-10], in 45.1 Å² and 115 atoms; the film is strained by −3.4% and −3.4% in the plane and +3.0% along its normal", "values": {"valence_offset_eV": -0.63, "conduction_offset_eV": -0.11, "work_of_separation_J_per_m2": 0.55, "shortest_distance_across_A": 2.0, "interface_dipole_eV": -0.5, "alignment": "between types I and II, as the two conduction edges are nearly level"}, "standard_errors": {}, "definitions": {"valence_offset_eV": "The film's valence edge less the substrate's.", "conduction_offset_eV": "The film's conduction edge less the substrate's.", "work_of_separation_J_per_m2": "The energy to part the interface into two relaxed slabs, with the film still strained.", "shortest_distance_across_A": "The shortest distance between an atom of the substrate and one of the film.", "interface_dipole_eV": "How far joining raises the film's levels against the substrate's, from where a common vacuum level puts them."}, "search": ["the learned potential PET-MAD, with D3's dispersion, relaxed 32 placings of 2 pairs of endings, and has a work of separation of 0.58 J/m² for this one", "ZnSe ends, before relaxing and in one cell of its face, in ZnSe, ZnSe at 2.0 Å", "PbTiO₃ ends, before relaxing and in one cell of its face, in TiO₂, PbO at 1.9 Å"], "other_endings": ["in the same DFT with PbTiO₃ ending in PbO, TiO₂ at 1.9 Å, which ranks 0.30 J/m² behind: valence offset +1.37 eV, conduction offset +1.88 eV, dipole +0.14 eV and work of separation 0.25 J/m², with a bare ionisation energy of 4.95 eV for PbTiO₃ and Pb–Se nearest across (its joined cell's furthest atom, of Zn, moved 0.59 Å)"], "bonding": "shortest distance across 2.00 Å (O–Zn, the film's atom first); contacts within 1.17 times their covalent radii and 0.7 Å of both atoms' shortest: O–Zn 2.2 per nm² at 2.00 Å, Ti–Se 4.4 per nm² at 2.69–2.82 Å", "structure": {"cell_A": [[3.991, 0.0, 0.0], [0.0, 11.289, 0.0], [0.0, 0.0, 51.84]], "symbols": "Zn Se Zn Se Zn Se Zn Se Zn Se Zn Se Zn Se Zn Se Zn Se Zn Se Zn Se Zn Se Zn Se Zn Se Zn Se Zn Se Zn Se Zn Se Zn Se Zn Se Pb O Ti O O Pb O Ti O O Pb O Ti O O Pb O Ti O O Pb O Ti O O Pb O Ti O O Pb O Ti O O Pb O Ti O O Pb O Ti O O Pb O Ti O O Pb O Ti O O Pb O Ti O O Pb O Ti O O Pb O Ti O O Pb O Ti O O", "substrate_atoms": 40, "positions_from_the_learned_potential_A": [[1.99, 3.24, 7.27], [3.99, 4.36, 6.64], [0.0, 11.28, 8.71], [2.0, 1.41, 8.81], [2.0, 2.83, 10.81], [0.0, 4.25, 10.76], [0.0, 0.0, 12.78], [2.0, 1.41, 12.78], [2.0, 2.82, 14.77], [0.0, 4.23, 14.77], [0.0, 0.0, 16.77], [2.0, 1.41, 16.77], [2.0, 2.82, 18.76], [0.0, 4.23, 18.76], [0.0, 11.21, 20.83], [2.0, 1.31, 20.69], [2.0, 2.71, 22.64], [0.0, 4.09, 22.51], [0.02, 0.3, 25.04], [2.02, 1.7, 24.79], [1.99, 8.88, 7.27], [3.99, 10.0, 6.64], [0.0, 5.63, 8.71], [2.0, 7.05, 8.81], [2.0, 8.48, 10.81], [0.0, 9.9, 10.76], [0.0, 5.64, 12.78], [2.0, 7.06, 12.78], [2.0, 8.47, 14.77], [0.0, 9.88, 14.77], [0.0, 5.64, 16.77], [2.0, 7.06, 16.77], [2.0, 8.47, 18.76], [0.0, 9.88, 18.76], [0.0, 5.73, 20.69], [2.0, 7.15, 20.82], [1.99, 8.62, 22.84], [3.99, 10.01, 22.99], [0.01, 5.76, 24.14], [2.01, 6.91, 24.62], [3.53, 8.6, 45.2], [2.09, 10.48, 45.19], [1.81, 10.48, 43.3], [0.03, 10.47, 43.29], [2.16, 8.6, 43.26], [3.69, 8.63, 41.22], [2.07, 10.47, 41.24], [1.83, 10.51, 39.26], [0.04, 10.42, 39.26], [2.12, 8.59, 39.25], [3.7, 8.66, 37.25], [2.07, 10.46, 37.25], [1.83, 10.51, 35.24], [0.04, 10.42, 35.25], [2.12, 8.59, 35.24], [3.7, 8.66, 33.24], [2.07, 10.46, 33.24], [1.82, 10.49, 31.27], [0.04, 10.46, 31.27], [2.12, 8.59, 31.26], [3.72, 8.52, 29.26], [1.97, 10.39, 29.24], [1.85, 10.48, 27.4], [0.08, 10.6, 26.8], [2.11, 8.63, 27.27], [3.53, 1.07, 45.2], [2.09, 2.95, 45.19], [1.81, 2.95, 43.3], [0.03, 2.94, 43.29], [2.16, 1.07, 43.26], [3.69, 1.1, 41.22], [2.07, 2.94, 41.24], [1.83, 2.98, 39.26], [0.04, 2.9, 39.26], [2.12, 1.06, 39.25], [3.7, 1.13, 37.25], [2.07, 2.93, 37.25], [1.83, 2.98, 35.24], [0.04, 2.9, 35.25], [2.12, 1.06, 35.24], [3.7, 1.13, 33.24], [2.07, 2.93, 33.24], [1.84, 2.98, 31.24], [0.05, 2.94, 31.24], [2.11, 1.07, 31.22], [3.78, 1.18, 29.21], [2.07, 3.03, 29.26], [1.84, 2.97, 27.29], [0.07, 2.94, 27.31], [2.11, 1.05, 27.53], [3.53, 4.84, 45.2], [2.09, 6.71, 45.19], [1.81, 6.72, 43.3], [0.03, 6.71, 43.29], [2.16, 4.83, 43.26], [3.69, 4.86, 41.22], [2.07, 6.71, 41.24], [1.83, 6.74, 39.26], [0.04, 6.66, 39.26], [2.12, 4.82, 39.25], [3.7, 4.9, 37.25], [2.07, 6.7, 37.25], [1.83, 6.74, 35.24], [0.04, 6.66, 35.25], [2.12, 4.82, 35.24], [3.7, 4.9, 33.24], [2.07, 6.7, 33.24], [1.83, 6.71, 31.27], [0.04, 6.73, 31.23], [2.12, 4.84, 31.29], [3.76, 4.84, 29.09], [2.06, 6.71, 29.25], [1.83, 6.75, 27.31], [0.06, 6.72, 27.34], [2.09, 4.83, 27.17]], "relaxed_positions_A": [[1.99, 3.24, 7.27], [3.99, 4.36, 6.64], [0.0, 11.28, 8.71], [2.0, 1.41, 8.81], [2.0, 2.83, 10.81], [0.0, 4.25, 10.76], [0.0, 0.0, 12.78], [2.0, 1.41, 12.78], [2.0, 2.82, 14.77], [0.0, 4.23, 14.77], [0.0, 0.0, 16.77], [2.0, 1.41, 16.77], [2.0, 2.82, 18.76], [0.0, 4.23, 18.76], [0.0, 11.21, 20.84], [2.0, 1.31, 20.69], [1.99, 2.71, 22.64], [0.0, 4.1, 22.52], [0.01, 0.31, 25.06], [2.01, 1.69, 24.79], [1.99, 8.88, 7.27], [3.99, 10.0, 6.64], [0.0, 5.63, 8.71], [2.0, 7.05, 8.81], [2.0, 8.48, 10.81], [0.0, 9.9, 10.76], [0.0, 5.64, 12.78], [2.0, 7.06, 12.78], [2.0, 8.47, 14.77], [0.0, 9.88, 14.77], [0.0, 5.64, 16.77], [2.0, 7.06, 16.77], [2.0, 8.47, 18.76], [0.0, 9.88, 18.76], [0.0, 5.73, 20.69], [2.0, 7.15, 20.81], [1.99, 8.62, 22.84], [3.99, 10.01, 22.99], [0.01, 5.76, 24.17], [2.01, 6.93, 24.63], [3.53, 8.6, 45.21], [2.09, 10.47, 45.2], [1.81, 10.48, 43.31], [0.03, 10.47, 43.3], [2.16, 8.59, 43.27], [3.69, 8.62, 41.23], [2.07, 10.47, 41.25], [1.83, 10.5, 39.27], [0.04, 10.42, 39.27], [2.12, 8.58, 39.26], [3.7, 8.66, 37.26], [2.07, 10.46, 37.26], [1.83, 10.5, 35.26], [0.04, 10.42, 35.26], [2.12, 8.58, 35.25], [3.7, 8.66, 33.25], [2.07, 10.46, 33.25], [1.82, 10.49, 31.28], [0.03, 10.46, 31.27], [2.12, 8.59, 31.26], [3.74, 8.51, 29.26], [1.97, 10.39, 29.24], [1.85, 10.48, 27.4], [0.08, 10.61, 26.8], [2.11, 8.64, 27.27], [3.53, 1.07, 45.21], [2.09, 2.95, 45.2], [1.81, 2.95, 43.31], [0.03, 2.94, 43.3], [2.16, 1.07, 43.27], [3.69, 1.1, 41.23], [2.07, 2.94, 41.25], [1.83, 2.98, 39.27], [0.04, 2.89, 39.27], [2.12, 1.06, 39.26], [3.7, 1.13, 37.26], [2.07, 2.93, 37.26], [1.83, 2.98, 35.26], [0.04, 2.89, 35.26], [2.12, 1.06, 35.25], [3.7, 1.13, 33.25], [2.07, 2.93, 33.25], [1.84, 2.98, 31.25], [0.04, 2.94, 31.25], [2.11, 1.07, 31.22], [3.79, 1.17, 29.21], [2.06, 3.03, 29.26], [1.85, 2.96, 27.3], [0.06, 2.93, 27.32], [2.09, 1.04, 27.53], [3.53, 4.83, 45.21], [2.09, 6.71, 45.2], [1.81, 6.71, 43.31], [0.03, 6.7, 43.3], [2.16, 4.83, 43.27], [3.69, 4.86, 41.23], [2.07, 6.7, 41.25], [1.83, 6.74, 39.27], [0.04, 6.65, 39.27], [2.12, 4.82, 39.26], [3.7, 4.89, 37.26], [2.07, 6.69, 37.26], [1.83, 6.74, 35.26], [0.04, 6.65, 35.26], [2.12, 4.82, 35.25], [3.7, 4.89, 33.25], [2.07, 6.69, 33.25], [1.83, 6.71, 31.28], [0.04, 6.73, 31.23], [2.11, 4.84, 31.29], [3.78, 4.84, 29.09], [2.06, 6.71, 29.25], [1.83, 6.75, 27.31], [0.06, 6.72, 27.34], [2.09, 4.83, 27.16]], "largest_force_eV_per_A": 0.061}, "run_times": ["structure search with the learned potential PET-MAD and D3 (115 atoms): 236 s on 16 vCPUs (AMD EPYC).", "r²SCAN+rVV10 potentials and edges of a bulk crystal in our DFT code, 2 runs (2 to 5 atoms): 4 to 5 s each on 16 vCPUs (AMD EPYC, Intel Xeon).", "HSE06 band edges of a bulk crystal in our DFT code, 2 runs (2 to 5 atoms): 6 to 10 s each on 16 vCPUs (AMD EPYC).", "r²SCAN+rVV10 relaxation of a slab in our DFT code, 5 runs (40 to 115 atoms): 22 to 275 s each on 16 vCPUs (AMD EPYC).", "r²SCAN+rVV10 single point of a slab in our DFT code, 5 runs (40 to 115 atoms): 20 to 159 s each on 16 vCPUs (AMD EPYC)."]}